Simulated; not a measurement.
{"subject": "Diffusion of Mo along the Σ5 (310)[001] symmetric tilt boundary of Rh (fcc)", "series": ["Solutes and the host's own atoms diffusing along the Σ5 (310)[001] symmetric tilt boundary of Rh (fcc), in which the moving element changes", "Diffusion of Mo along grain boundaries of Rh (fcc), in which the boundary changes", "Diffusion of Mo along the Σ5 (310)[001] symmetric tilt boundary of metals, in which the host changes"], "method": "Plane-wave PAW r²SCAN, at a cutoff of 450 eV, with no spin–orbit coupling, zero-point energy, tunnelling or entropy. The periodic cell has 152 sites and one defect, 9.7 Å from its images. Its size is fixed, as are the atoms at its second boundary, 11.8 Å away. The perfect crystal's cell has 108 sites, and meshes that are about as dense. A learned potential proposed the defect's forms and the hops between them, some of several atoms at once, within about 4.5 Å of the boundary. An optimiser of ours then relaxed on r²SCAN's forces the forms that might be lowest, and the forms and saddles of the lowest routes, aiming at 0.03 eV/Å, on 4 k-points and with a Gaussian smearing of 0.25 eV. Those runs had no spin. Hops in which atoms pass from site to site in a ring round the cell were left out. Each relaxed hop was traced from end to end, in steps that move no atom by more than about 1 Å, so a short one may have no points but its ends and its top. No frequencies were calculated. Each energy is a single point on 28 k-points, with a search for lower electronic states, extrapolated from a smearing of 0.15 eV. There the program solves a few k-points and interpolates to the rest, and the search's trials take a coarser mesh. The other methods are such single points on r²SCAN's deciding structures, on 28 k-points, scaled to their own volume of Rh: PBEsol (360 eV, lengths × 0.9943) and RPBE (360 eV, lengths × 1.0142). Lengths, charges and moments are r²SCAN's. A route is a chain of hops that carries Mo on without end, at least partly along the named direction, and its migration barrier is its highest point over that defect's lowest form. A guest and its vacancy or extra atom travel together, within about half the cell's width, so routes on which they part are left out. Each activation energy counts from the lowest state in its own cell, so where the boundary binds the mover it can have a higher one than the crystal and still carry more. An activation energy adds the cost of forming that defect from the lowest state of Mo in the same cell, with the host's atoms taken from or given to the perfect crystal.", "known_errors": "In random cases without a gap, a second search, twice as hard and on another potential, changed the easiest direction's value by 0.03 eV on average (2% of the mean value), and by over 0.1 eV in 4 of 32, and the other direction's by 0.02 eV on average (1% of the mean value), and by over 0.1 eV in 3 of 32. In tests, mostly of metals' grain boundaries, a new search in a cell of about twice the area changed the easiest direction's value by 0.15 eV on average (8% of the mean value), and by over 0.1 eV in 7 of 12, and the other direction's by 0.13 eV on average (6% of the mean value), and by over 0.1 eV in 3 of 11. One ordered boundary or interface at 0 K isn't a real one, which is more disordered and has many routes.", "lab_check": "This sort missed its lab check, of activation energies in metals. Differences between guests in one metal were off by 0.41 eV, or 148% of their measured size. Differences between metals' self-diffusion were off by 0.50 eV, or 54% of their measured size. Most guests' measurements are of the triple product, which includes segregation, and were compared with the route's top over the guest in the perfect crystal. The median of three of our higher-energy boundaries stood for a polycrystal. Each was taken in its easiest direction, though a real polycrystal needs the harder ones too.", "clean_boundary": {"method": "r²SCAN", "crystal": "fcc", "sigma": 5, "disorientation_deg": 36.87, "energy_J_m2": 1.458, "excess_volume_A": 0.35, "work_of_separation_J_m2": 4.14, "roomiest_hole_radius_A": 2.08, "roomiest_hole_radius_in_the_bulk_A": 1.9, "repeat_in_coincidence_cells": 1, "found_by": "A search of 3,467 trials on interatomic potentials, ranked by the learned PET-MAD, varied the grains' slide, the boundary's number of atoms and its repeat, at the crystal's composition. r²SCAN relaxed the lowest candidates, and this is the lowest of those that ended soundly, or the simplest that ties with it."}, "in_the_perfect_crystal": [{"defect": "Mo on a site", "searched": {"PET-MAD": {"starts": 5, "forms": 1}, "r²SCAN": {"forms": 1}}, "forms": [{"form": "A", "Mo": {"neighbours_A": {"Rh": [2.67, 2.67, 2.67, 2.67, 2.67, 2.67, 2.67, 2.67, 2.67, 2.67, 2.67, 2.67]}, "next_atom_beyond_those_A": 3.8, "Voronoi_volume_A3": 13.5, "from_the_nearest_Rh_site_A": 0.0, "Bader_charge_e": 1.08}, "over_the_lowest_form_eV": {"r²SCAN": 0.0}}], "lowest_form_over_the_lowest_state_of_Mo_here_eV": {"r²SCAN": 0.0, "PBEsol": 0.0, "RPBE": 0.0}}, {"defect": "Mo in place of Rh, with one Rh vacancy", "searched": {"PET-MAD": {"starts": 20, "forms": 6, "paths": 12}, "r²SCAN": {"forms": 3, "paths": 2}}, "forms": [{"form": "A", "Mo": {"neighbours_A": {"Rh": [2.65, 2.65, 2.65, 2.65, 2.67, 2.67, 2.68, 2.69, 2.69, 2.69, 2.69, 2.72]}, "next_atom_beyond_those_A": 3.77, "Voronoi_volume_A3": 13.5, "from_the_nearest_Rh_site_A": 0.04, "Bader_charge_e": 1.09}, "emptiest_Rh_site_before_it_was_emptied": {"neighbours_A": {"Rh": [2.69, 2.69, 2.69, 2.69, 2.69, 2.69, 2.69, 2.69, 2.69, 2.69, 2.69, 2.69]}, "next_atom_beyond_those_A": 3.8, "Voronoi_volume_A3": 13.7}, "nearest_atom_to_that_site_now_A": 2.64, "Mo_to_that_A": 5.33, "over_the_lowest_form_eV": {"r²SCAN": 0.0}}, {"form": "B", "Mo": {"neighbours_A": {"Rh": [2.67, 2.67, 2.67, 2.67, 2.67, 2.67, 2.67, 2.67, 2.67, 2.67, 2.67, 2.68]}, "next_atom_beyond_those_A": 3.8, "Voronoi_volume_A3": 13.5, "from_the_nearest_Rh_site_A": 0.0, "Bader_charge_e": 1.09}, "emptiest_Rh_site_before_it_was_emptied": {"neighbours_A": {"Rh": [2.69, 2.69, 2.69, 2.69, 2.69, 2.69, 2.69, 2.69, 2.69, 2.69, 2.69, 2.69]}, "next_atom_beyond_those_A": 3.8, "Voronoi_volume_A3": 13.7}, "nearest_atom_to_that_site_now_A": 2.63, "Mo_to_that_A": 7.11, "over_the_lowest_form_eV": {"r²SCAN": 0.04}}, {"form": "C", "Mo": {"neighbours_A": {"Rh": [2.62, 2.62, 2.62, 2.62, 2.67, 2.67, 2.68, 2.7, 2.7, 2.7, 2.7]}, "next_atom_beyond_those_A": 3.74, "Voronoi_volume_A3": 14.3, "from_the_nearest_Rh_site_A": 0.05, "Bader_charge_e": 1.08}, "emptiest_Rh_site_before_it_was_emptied": {"neighbours_A": {"Rh": [2.69, 2.69, 2.69, 2.69, 2.69, 2.69, 2.69, 2.69, 2.69, 2.69, 2.69, 2.69]}, "next_atom_beyond_those_A": 3.8, "Voronoi_volume_A3": 13.7}, "nearest_atom_to_that_site_now_A": 2.63, "Mo_to_that_A": 2.64, "over_the_lowest_form_eV": {"r²SCAN": 0.15}}], "lowest_form_over_the_lowest_state_of_Mo_here_eV": {"r²SCAN": 1.73, "PBEsol": 1.97, "RPBE": 1.63}, "main_hops": [{"hop": 1, "between_forms": ["C", "C"], "atoms_that_move_A": [["Mo", 2.59]], "Mo_at_the_top": {"neighbours_A": {"Rh": [2.42, 2.42, 2.42, 2.43, 2.91, 2.91, 2.93, 2.93]}, "next_atom_beyond_those_A": 3.53, "Voronoi_volume_A3": 16.9, "Bader_charge_e": 1.09}, "top_over_its_two_ends_eV": {"r²SCAN": [2.05, 2.05]}, "top_over_the_lowest_form_eV": {"r²SCAN": 2.2}}], "lowest_route_in_any_direction": {"hops_in_a_repeat": 4, "repeat_A": 2.69, "highest_hop": 1, "migration_barrier_eV": {"r²SCAN": 2.2, "PBEsol": 2.26, "RPBE": 2.06}}}, {"defect": "Mo as an interstitial, or on a site beside an interstitial Rh atom", "not_calculated": "The learned potential put this defect's forms, and any routes that it found, over 1 eV above another's."}], "at_the_boundary": [{"defect": "Mo on a site", "searched": {"PET-MAD": {"starts": 23, "forms": 7}, "r²SCAN": {"forms": 1}}, "forms": [{"form": "A", "Mo": {"height_A": 3.41, "neighbours_A": {"Rh": [2.6, 2.6, 2.65, 2.66, 2.66, 2.68, 2.69, 2.69, 2.71, 2.71, 2.71, 2.72]}, "next_atom_beyond_those_A": 3.79, "Voronoi_volume_A3": 13.5, "from_the_nearest_Rh_site_A": 0.07, "Bader_charge_e": 1.1}, "over_the_lowest_form_eV": {"r²SCAN": 0.0}}], "lowest_form_over_the_lowest_state_of_Mo_here_eV": {"r²SCAN": 0.0, "PBEsol": 0.0, "RPBE": 0.0}}, {"defect": "Mo in place of Rh, with one Rh vacancy", "not_calculated": "The learned potential put this defect's forms, and any routes that it found, over 1 eV above another's."}, {"defect": "Mo as an interstitial, or on a site beside an interstitial Rh atom", "searched": {"PET-MAD": {"starts": 136, "forms": 77, "paths": 2045}, "r²SCAN": {"forms": 20, "paths": 19, "further_tops_looked_at": 27}}, "forms": [{"form": "A", "Mo": {"height_A": 1.74, "neighbours_A": {"Rh": [2.52, 2.56, 2.64, 2.64, 2.64, 2.66, 2.67, 2.68, 2.7, 2.7, 2.75, 2.75]}, "next_atom_beyond_those_A": 3.74, "Voronoi_volume_A3": 13.3, "from_the_nearest_Rh_site_A": 0.05, "Bader_charge_e": 1.1}, "Rh_atom_farthest_off_a_site": {"height_A": 1.23, "neighbours_A": {"Rh": [2.45, 2.48, 2.51, 2.52, 2.62, 2.65, 2.75, 2.78, 2.83]}, "next_atom_beyond_those_A": 3.11, "Voronoi_volume_A3": 14.4, "from_the_nearest_Rh_site_A": 1.46}, "Mo_to_that_A": 4.27, "host_atoms_well_off_their_sites": 4, "over_the_lowest_form_eV": {"r²SCAN": 0.0}}, {"form": "B", "Mo": {"height_A": 3.46, "neighbours_A": {"Rh": [2.55, 2.57, 2.67, 2.67, 2.69, 2.69, 2.7, 2.7, 2.7, 2.7, 2.71, 2.72]}, "next_atom_beyond_those_A": 3.69, "Voronoi_volume_A3": 13.5, "from_the_nearest_Rh_site_A": 0.04, "Bader_charge_e": 1.1}, "Rh_atom_farthest_off_a_site": {"height_A": 1.2, "neighbours_A": {"Rh": [2.46, 2.49, 2.51, 2.52, 2.61, 2.63, 2.75, 2.76, 2.87, 3.07]}, "next_atom_beyond_those_A": 3.41, "Voronoi_volume_A3": 14.4, "from_the_nearest_Rh_site_A": 1.51}, "Mo_to_that_A": 6.12, "host_atoms_well_off_their_sites": 4, "over_the_lowest_form_eV": {"r²SCAN": 0.01}}, {"form": "C", "Mo": {"height_A": 0.2, "neighbours_A": {"Rh": [2.43, 2.48, 2.53, 2.67, 2.71, 2.73, 2.73, 2.82, 2.83, 2.88]}, "next_atom_beyond_those_A": 3.16, "Voronoi_volume_A3": 14.6, "from_the_nearest_Rh_site_A": 1.03, "Bader_charge_e": 1.07}, "Rh_atom_farthest_off_a_site": {"height_A": 1.2, "neighbours_A": {"Mo": [2.43], "Rh": [2.45, 2.5, 2.56, 2.62, 2.67, 2.78, 2.81, 2.81, 3.07]}, "next_atom_beyond_those_A": 3.46, "Voronoi_volume_A3": 14.4, "from_the_nearest_Rh_site_A": 1.49}, "Mo_to_that_A": 2.43, "host_atoms_well_off_their_sites": 3, "over_the_lowest_form_eV": {"r²SCAN": 0.19}}, {"form": "D", "Mo": {"height_A": 1.56, "neighbours_A": {"Rh": [2.44, 2.44, 2.47, 2.47, 2.51, 2.6, 2.65]}, "next_atom_beyond_those_A": 2.96, "Voronoi_volume_A3": 14.1, "from_the_nearest_Rh_site_A": 0.77, "Bader_charge_e": 1.07}, "Rh_atom_farthest_off_a_site": {"height_A": 0.98, "neighbours_A": {"Mo": [2.47], "Rh": [2.49, 2.5, 2.52, 2.52, 2.56, 2.6, 2.73, 2.81, 3.01]}, "next_atom_beyond_those_A": 3.36, "Voronoi_volume_A3": 13.5, "from_the_nearest_Rh_site_A": 1.73}, "Mo_to_that_A": 2.47, "host_atoms_well_off_their_sites": 2, "over_the_lowest_form_eV": {"r²SCAN": 0.33}}, {"form": "E", "Mo": {"height_A": 0.32, "neighbours_A": {"Rh": [2.3, 2.49, 2.5, 2.5, 2.52, 2.52, 2.59, 2.85, 2.93, 2.93]}, "next_atom_beyond_those_A": 3.25, "Voronoi_volume_A3": 13.2, "from_the_nearest_Rh_site_A": 1.71, "Bader_charge_e": 1.06}, "host_atoms_well_off_their_sites": 1, "over_the_lowest_form_eV": {"r²SCAN": 0.33}}, {"form": "F", "Mo": {"height_A": 1.06, "neighbours_A": {"Rh": [2.63, 2.65, 2.66, 2.67, 2.69, 2.69, 2.69, 2.69, 2.7, 2.74, 2.79]}, "next_atom_beyond_those_A": 3.37, "Voronoi_volume_A3": 14.7, "from_the_nearest_Rh_site_A": 0.07, "Bader_charge_e": 1.06}, "Rh_atom_farthest_off_a_site": {"height_A": 1.2, "neighbours_A": {"Rh": [2.45, 2.5, 2.51, 2.51, 2.61, 2.64, 2.76, 2.76, 2.87, 3.08]}, "next_atom_beyond_those_A": 3.35, "Voronoi_volume_A3": 14.4, "from_the_nearest_Rh_site_A": 1.49}, "Mo_to_that_A": 5.11, "host_atoms_well_off_their_sites": 4, "over_the_lowest_form_eV": {"r²SCAN": 0.4}}], "lowest_form_over_the_lowest_state_of_Mo_here_eV": {"r²SCAN": 1.18, "PBEsol": 1.25, "RPBE": 1.07}, "main_hops": [{"hop": 1, "between_forms": ["D", "one that isn't listed"], "atoms_that_move_A": [["Mo", 0.67]], "Mo_at_the_top": {"height_A": 1.56, "neighbours_A": {"Rh": [2.44, 2.44, 2.46, 2.47, 2.51, 2.61, 2.64]}, "next_atom_beyond_those_A": 2.96, "Voronoi_volume_A3": 14.1, "Bader_charge_e": 1.07}, "top_over_the_lowest_form_eV": {"r²SCAN": 0.33}}, {"hop": 2, "between_forms": ["one that isn't listed", "one that isn't listed"], "atoms_that_move_A": [["Rh", 1.63], ["Rh", 1.6], ["Rh", 1.45], ["Mo", 1.4], ["Rh", 1.2], ["Rh", 1.19], ["Rh", 1.08]], "Mo_at_the_top": {"height_A": 1.72, "neighbours_A": {"Rh": [2.5, 2.58, 2.59, 2.63, 2.64, 2.65, 2.66, 2.67, 2.69, 2.69]}, "next_atom_beyond_those_A": 3.41, "Voronoi_volume_A3": 14.2, "Bader_charge_e": 1.08}, "top_over_the_lowest_form_eV": {"r²SCAN": 0.4}}, {"hop": 3, "between_forms": ["D", "E"], "atoms_that_move_A": [["Rh", 1.79], ["Mo", 1.74], ["Rh", 1.16]], "Mo_at_the_top": {"height_A": 1.02, "neighbours_A": {"Rh": [2.41, 2.45, 2.46, 2.5, 2.54, 2.55, 2.55, 2.71, 2.94]}, "next_atom_beyond_those_A": 3.08, "Voronoi_volume_A3": 13.3, "Bader_charge_e": 1.06}, "top_over_its_two_ends_eV": {"r²SCAN": [0.1, 0.09]}, "top_over_the_lowest_form_eV": {"r²SCAN": 0.42}}, {"hop": 4, "between_forms": ["F", "C"], "atoms_that_move_A": [["Rh", 1.64], ["Rh", 1.59], ["Rh", 1.51], ["Rh", 1.39], ["Rh", 1.21], ["Rh", 1.19], ["Mo", 1.07]], "Mo_at_the_top": {"height_A": 1.09, "neighbours_A": {"Rh": [2.6, 2.62, 2.65, 2.67, 2.68, 2.68, 2.68, 2.69, 2.73, 2.74]}, "next_atom_beyond_those_A": 3.19, "Voronoi_volume_A3": 15.0, "Bader_charge_e": 1.06}, "top_over_its_two_ends_eV": {"r²SCAN": [0.23, 0.44]}, "top_over_the_lowest_form_eV": {"r²SCAN": 0.62}}, {"hop": 5, "between_forms": ["one that isn't listed", "one that isn't listed"], "atoms_that_move_A": [["Rh", 1.39], ["Rh", 1.23], ["Rh", 1.17], ["Mo", 0.86]], "Mo_at_the_top": {"height_A": 1.2, "neighbours_A": {"Rh": [2.48, 2.58, 2.59, 2.6, 2.64, 2.64, 2.66, 2.69, 2.71, 2.84, 2.88]}, "next_atom_beyond_those_A": 3.5, "Voronoi_volume_A3": 14.0, "Bader_charge_e": 1.07}, "top_over_the_lowest_form_eV": {"r²SCAN": 0.62}}, {"hop": 6, "between_forms": ["F", "one that isn't listed"], "atoms_that_move_A": [["Rh", 1.41], ["Rh", 1.35], ["Rh", 1.12], ["Rh", 1.12], ["Rh", 1.07]], "Rh_at_the_top": {"height_A": 1.67, "neighbours_A": {"Rh": [2.43, 2.44, 2.54, 2.54, 2.55, 2.66, 2.71, 2.91, 3.12, 3.15]}, "next_atom_beyond_those_A": 3.46, "Voronoi_volume_A3": 14.8, "Bader_charge_e": -0.01}, "top_over_the_lowest_form_eV": {"r²SCAN": 0.64}}], "lowest_route_along_[001]": {"hops_in_a_repeat": 6, "repeat_A": {"[001]": 3.8, "[1-30]": 0.0}, "highest_hop": 3, "migration_barrier_eV": {"r²SCAN": 0.42, "PBEsol": 0.43, "RPBE": 0.39}}, "lowest_route_along_[1-30]": {"hops_in_a_repeat": 10, "repeat_A": {"[001]": 0.0, "[1-30]": 6.01}, "highest_hop": 6, "migration_barrier_eV": {"r²SCAN": 0.64, "PBEsol": 0.58, "RPBE": 0.57}}}], "result": {"in the perfect crystal": {"carried_in_r²SCAN_by": "Mo in place of Rh, with one Rh vacancy", "activation_energy_eV": {"r²SCAN": 3.93, "PBEsol": 4.23, "RPBE": 3.68}}, "along [001]": {"carried_in_r²SCAN_by": "Mo as an interstitial, or on a site beside an interstitial Rh atom", "activation_energy_eV": {"r²SCAN": 1.6, "PBEsol": 1.68, "RPBE": 1.45}}, "along [1-30]": {"carried_in_r²SCAN_by": "Mo as an interstitial, or on a site beside an interstitial Rh atom", "activation_energy_eV": {"r²SCAN": 1.82, "PBEsol": 1.83, "RPBE": 1.64}}, "segregation_energy_eV_negative_if_bound": {"r²SCAN": -0.2, "PBEsol": -0.2, "RPBE": -0.18}, "easiest_top_over_the_lowest_state_in_the_perfect_crystal_eV": {"r²SCAN": 1.4, "PBEsol": 1.48, "RPBE": 1.27}, "easiest_direction_less_the_perfect_crystal_eV": {"r²SCAN": -2.33, "PBEsol": -2.55, "RPBE": -2.23}, "agreement": "The methods agree on the sign. In r²SCAN, PBEsol and RPBE the activation energy is lower along the boundary. They span 0.32 eV, or 13% of the largest.", "with_the_segregation_energy_counted": {"about": "That difference plus the segregation energy is the change in the activation energy of the flux of Mo, while it's dilute and in equilibrium with the perfect crystal. A strongly bound one soon fills its sites, and then gains less.", "easiest_direction_less_the_perfect_crystal_eV": {"r²SCAN": -2.53, "PBEsol": -2.75, "RPBE": -2.41}, "agreement": "The methods agree on the sign. In r²SCAN, PBEsol and RPBE that flux has a lower activation energy along the boundary. They span 0.34 eV, or 12% of the largest."}, "log10_rates": {"about": "The common logarithm of (kT/h) exp(−E/kT), per second, with that activation energy as E. The prefactor is assumed, and entropies and correlation are left out, so it may be off by a few powers of ten.", "at_100_C": {"easiest direction": {"r²SCAN": -8.7, "PBEsol": -9.8, "RPBE": -6.7, "spread": 3.1}, "perfect crystal": {"r²SCAN": -40.2, "PBEsol": -44.2, "RPBE": -36.8, "spread": 7.4}}, "at_400_C": {"easiest direction": {"r²SCAN": 1.2, "PBEsol": 0.6, "RPBE": 2.3, "spread": 1.7}, "perfect crystal": {"r²SCAN": -16.3, "PBEsol": -18.5, "RPBE": -14.4, "spread": 4.1}}}}, "structures": {"of": "Mo as an interstitial, or on a site beside an interstitial Rh atom, at the boundary, relaxed in r²SCAN", "cell_A": [[7.6012, 6.0093, 0.0], [-7.6012, 6.0093, 0.0], [0.0, 0.0, 23.541]], "boundary_at_z_A": 11.77, "symbols": "Rh Rh Rh Rh Rh Rh Rh Rh Rh Rh Rh Rh Rh Rh Rh Rh Rh Rh Rh Rh Rh Rh Rh Rh Rh Rh Rh Rh Rh Rh Rh Rh Rh Rh Rh Rh Rh Rh Rh Rh Rh Rh Rh Rh Rh Rh Rh Rh Rh Rh Rh Rh Rh Rh Rh Rh Rh Rh Rh Rh Rh Rh Rh Rh Rh Rh Rh Rh Rh Rh Rh Rh Rh Rh Rh Rh Rh Rh Rh Rh Rh Rh Rh Rh Rh Rh Rh Rh Rh Rh Rh Rh Rh Rh Rh Rh Rh Rh Rh Rh Rh Rh Rh Rh Rh Rh Rh Rh Rh Rh Rh Rh Rh Rh Rh Rh Rh Rh Rh Rh Rh Rh Rh Rh Rh Rh Rh Rh Rh Rh Rh Rh Rh Rh Rh Rh Rh Rh Rh Rh Rh Rh Rh Rh Rh Rh Rh Rh Rh Rh Rh Rh Mo", "lowest_form_A": [[-1.9, 8.8, 0.58], [-3.8, 6.89, 0.99], [-1.9, 11.11, 1.77], [-1.9, 8.11, 21.77], [-3.8, 9.9, 22.55], [-1.9, 11.8, 22.96], [1.9, 2.79, 0.58], [0.0, 0.88, 0.99], [1.9, 5.11, 1.77], [1.9, 2.1, 21.77], [0.0, 3.89, 22.55], [1.9, 5.79, 22.96], [1.9, 8.8, 0.58], [0.0, 6.89, 0.99], [1.9, 11.11, 1.77], [1.9, 8.11, 21.77], [0.0, 9.9, 22.55], [1.9, 11.8, 22.96], [5.7, 8.8, 0.58], [3.8, 6.89, 0.99], [5.7, 11.11, 1.77], [5.7, 8.11, 21.77], [3.8, 9.9, 22.55], [5.7, 11.8, 22.96], [-3.8, 9.31, 2.26], [-1.9, 7.51, 2.85], [-3.8, 11.71, 3.47], [-1.9, 9.9, 4.1], [-3.8, 8.1, 4.68], [-1.9, 6.31, 5.26], [-3.81, 10.51, 5.87], [-1.9, 8.71, 6.48], [-3.8, 6.91, 7.06], [-1.9, 11.11, 7.65], [-3.79, 9.32, 8.28], [-1.9, 7.51, 8.88], [-3.84, 11.73, 9.41], [-3.78, 8.11, 10.7], [-1.9, 6.24, 11.2], [-1.9, 8.99, 12.39], [-3.85, 10.53, 11.8], [-1.91, 6.79, 13.6], [-3.82, 8.69, 14.06], [-1.91, 10.64, 14.47], [-3.8, 6.27, 15.3], [-1.9, 8.14, 15.85], [-3.79, 9.91, 16.45], [-1.9, 11.7, 17.05], [-3.79, 7.5, 17.67], [-1.9, 9.3, 18.29], [-3.8, 11.1, 18.87], [-1.9, 6.89, 19.45], [-3.8, 8.7, 20.07], [-1.9, 10.51, 20.7], [-3.8, 6.31, 21.3], [0.0, 3.3, 2.25], [1.9, 1.5, 2.84], [-0.0, 5.7, 3.47], [1.9, 3.89, 4.09], [0.0, 2.1, 4.65], [1.9, 0.3, 5.24], [-0.01, 4.51, 5.86], [1.88, 2.69, 6.46], [0.0, 0.9, 7.04], [1.88, 5.12, 7.63], [-0.0, 3.3, 8.26], [1.92, 1.52, 8.87], [-0.01, 5.71, 9.48], [1.87, 3.92, 10.01], [-0.01, 2.11, 10.71], [1.93, 0.25, 11.19], [1.76, 3.05, 12.35], [-0.02, 5.04, 12.77], [1.96, 0.82, 13.6], [0.02, 2.77, 14.2], [1.94, 4.46, 14.63], [0.02, 0.28, 15.38], [1.92, 2.09, 15.94], [0.0, 3.9, 16.52], [1.88, 5.68, 17.07], [0.0, 1.5, 17.7], [1.91, 3.3, 18.3], [0.0, 5.1, 18.89], [1.9, 0.88, 19.45], [0.0, 2.69, 20.07], [1.9, 4.5, 20.7], [0.0, 0.29, 21.28], [-0.0, 9.31, 2.26], [1.9, 7.51, 2.84], [-0.0, 11.71, 3.47], [1.9, 9.9, 4.09], [0.0, 8.11, 4.68], [1.9, 6.31, 5.24], [0.0, 10.51, 5.87], [1.92, 8.7, 6.46], [-0.01, 6.91, 7.06], [1.92, 11.12, 7.63], [-0.01, 9.32, 8.28], [1.87, 7.53, 8.86], [0.04, 11.73, 9.41], [1.92, 9.93, 10.01], [-0.03, 8.12, 10.7], [1.87, 6.27, 11.19], [2.03, 9.06, 12.35], [-0.59, 12.66, 13.0], [1.83, 6.83, 13.6], [0.01, 8.69, 14.06], [1.85, 10.47, 14.63], [-0.01, 6.27, 15.3], [1.87, 8.1, 15.94], [-0.02, 9.91, 16.45], [1.91, 11.69, 17.08], [-0.02, 7.5, 17.67], [1.88, 9.31, 18.3], [-0.01, 11.1, 18.87], [1.89, 6.89, 19.45], [-0.01, 8.7, 20.07], [1.9, 10.51, 20.7], [-0.0, 6.31, 21.3], [3.8, 9.31, 2.25], [5.7, 7.52, 2.84], [3.8, 11.71, 3.47], [5.7, 9.91, 4.08], [3.8, 8.11, 4.65], [5.7, 6.32, 5.23], [3.8, 10.52, 5.86], [5.7, 8.71, 6.45], [3.79, 6.91, 7.04], [5.7, 11.09, 7.66], [3.8, 9.31, 8.26], [5.7, 7.53, 8.8], [3.8, 11.72, 9.48], [5.7, 9.92, 10.06], [3.8, 8.12, 10.7], [5.7, 6.26, 10.97], [5.7, 9.0, 12.43], [3.8, 11.05, 12.77], [4.37, 6.65, 13.0], [3.77, 8.77, 14.2], [5.69, 10.44, 14.69], [3.77, 6.29, 15.38], [5.7, 8.08, 15.92], [3.79, 9.91, 16.52], [5.7, 11.71, 17.07], [3.8, 7.51, 17.7], [5.7, 9.32, 18.3], [3.79, 11.11, 18.89], [5.7, 6.89, 19.45], [3.79, 8.7, 20.07], [5.7, 10.51, 20.7], [3.8, 6.3, 21.28], [0.04, 10.53, 11.8], [-1.9, 9.89, 10.04]], "top_of_the_easiest_route_A": [[-1.9, 8.8, 0.58], [-3.8, 6.89, 0.99], [-1.9, 11.11, 1.77], [-1.9, 8.11, 21.77], [-3.8, 9.9, 22.55], [-1.9, 11.8, 22.96], [1.9, 2.79, 0.58], [0.0, 0.88, 0.99], [1.9, 5.11, 1.77], [1.9, 2.1, 21.77], [0.0, 3.89, 22.55], [1.9, 5.79, 22.96], [1.9, 8.8, 0.58], [0.0, 6.89, 0.99], [1.9, 11.11, 1.77], [1.9, 8.11, 21.77], [0.0, 9.9, 22.55], [1.9, 11.8, 22.96], [5.7, 8.8, 0.58], [3.8, 6.89, 0.99], [5.7, 11.11, 1.77], [5.7, 8.11, 21.77], [3.8, 9.9, 22.55], [5.7, 11.8, 22.96], [-3.8, 9.3, 2.26], [-1.9, 7.51, 2.84], [-3.8, 11.7, 3.47], [-1.9, 9.89, 4.1], [-3.8, 8.09, 4.68], [-1.91, 6.3, 5.25], [-3.81, 10.51, 5.85], [-1.92, 8.68, 6.5], [-3.8, 6.9, 7.11], [-1.9, 11.07, 7.66], [-3.81, 9.3, 8.24], [-1.97, 7.51, 9.02], [-3.82, 11.83, 9.36], [-3.8, 7.52, 11.63], [-1.83, 5.96, 11.21], [-1.86, 9.28, 12.49], [-3.79, 11.18, 12.86], [-1.89, 6.91, 13.54], [-3.82, 8.75, 14.11], [-1.89, 10.54, 14.72], [-3.8, 6.33, 15.27], [-1.89, 8.14, 15.9], [-3.8, 9.93, 16.5], [-1.9, 11.72, 17.08], [-3.8, 7.52, 17.67], [-1.9, 9.33, 18.3], [-3.8, 11.12, 18.89], [-1.9, 6.9, 19.44], [-3.8, 8.7, 20.07], [-1.9, 10.52, 20.7], [-3.8, 6.31, 21.28], [0.0, 3.3, 2.25], [1.9, 1.5, 2.84], [-0.01, 5.69, 3.47], [1.89, 3.88, 4.1], [0.0, 2.09, 4.67], [1.91, 0.29, 5.25], [-0.03, 4.49, 5.86], [1.89, 2.68, 6.49], [0.0, 0.88, 7.04], [1.87, 5.1, 7.61], [-0.05, 3.26, 8.18], [1.94, 1.46, 8.94], [-0.03, 5.71, 9.44], [1.63, 3.84, 9.96], [-0.03, 2.04, 10.8], [1.77, 0.04, 11.2], [1.84, 3.28, 12.37], [0.01, 5.14, 12.85], [1.9, 0.92, 13.53], [-0.02, 2.72, 14.09], [1.9, 4.53, 14.68], [0.01, 0.32, 15.28], [1.9, 2.13, 15.9], [0.0, 3.92, 16.48], [1.91, 5.71, 17.07], [0.0, 1.51, 17.68], [1.9, 3.32, 18.3], [0.0, 5.11, 18.87], [1.9, 0.89, 19.44], [0.0, 2.7, 20.07], [1.9, 4.51, 20.7], [0.0, 0.3, 21.29], [-0.0, 9.31, 2.25], [1.89, 7.51, 2.84], [0.0, 11.7, 3.47], [1.9, 9.89, 4.08], [-0.02, 8.09, 4.67], [1.88, 6.3, 5.23], [0.0, 10.5, 5.84], [1.92, 8.68, 6.45], [-0.03, 6.89, 7.06], [1.91, 11.1, 7.63], [0.04, 9.27, 8.13], [1.83, 7.47, 8.91], [0.02, 11.78, 9.39], [1.84, 9.82, 9.97], [0.04, 7.84, 11.2], [1.98, 6.07, 11.18], [1.94, 9.27, 12.37], [-0.01, 11.14, 12.85], [1.92, 6.93, 13.53], [0.06, 8.72, 14.11], [1.91, 10.54, 14.66], [0.01, 6.33, 15.28], [1.92, 8.13, 15.91], [0.01, 9.93, 16.49], [1.9, 11.72, 17.06], [0.0, 7.52, 17.67], [1.9, 9.33, 18.3], [0.0, 11.12, 18.88], [1.9, 6.9, 19.45], [-0.0, 8.71, 20.07], [1.9, 10.52, 20.7], [0.0, 6.31, 21.28], [3.8, 9.31, 2.24], [5.71, 7.5, 2.84], [3.8, 11.7, 3.47], [5.7, 9.89, 4.08], [3.8, 8.1, 4.63], [5.7, 6.3, 5.25], [3.8, 10.5, 5.86], [5.67, 8.69, 6.46], [3.78, 6.9, 7.0], [5.67, 11.12, 7.66], [3.77, 9.27, 8.26], [5.69, 7.46, 8.86], [3.77, 11.64, 9.53], [5.69, 9.8, 9.94], [3.79, 8.09, 10.78], [5.67, 6.1, 11.16], [5.71, 9.24, 12.35], [3.8, 11.08, 12.84], [5.7, 6.92, 13.53], [3.82, 8.71, 14.06], [5.7, 10.52, 14.65], [3.81, 6.34, 15.31], [5.7, 8.13, 15.9], [3.81, 9.93, 16.48], [5.7, 11.72, 17.05], [3.8, 7.53, 17.69], [5.71, 9.33, 18.3], [3.8, 11.12, 18.87], [5.7, 6.91, 19.46], [3.8, 8.71, 20.07], [5.7, 10.52, 20.7], [3.8, 6.31, 21.29], [-1.27, 9.79, 10.15], [-3.64, 9.76, 10.75]]}, "run_times": ["search for forms and paths on the learned potential PET-MAD, 22 runs (107 to 153 atoms): 2 to 2,682 s each on 8 vCPUs (AMD EPYC, Intel Xeon).", "search for forms and paths on the learned potential PET-MAD, 2 runs (151 to 153 atoms): 1,764 to 4,784 s each on 16 vCPUs (AMD EPYC, Intel Xeon).", "force constants on the learned potential PET-MAD, from which DFT's optimiser starts, 13 runs (152 to 153 atoms): 39 to 272 s each on 8 vCPUs (AMD EPYC, Intel Xeon).", "r²SCAN relaxations of forms, paths and saddles in the DFT code, 18 runs (152 to 153 atoms): 14 to 201 s each on one H100.", "r²SCAN single point, with a search for lower electronic states, in the DFT code, 18 runs (107 to 153 atoms): 35 to 72 s each on one H100.", "PBEsol stresses of the perfect crystal, for its lattice, in the DFT code (1 atoms): 6 s on 16 vCPUs (AMD EPYC).", "PBEsol single point, with a search for lower electronic states, in the DFT code, 7 runs (152 to 153 atoms): 24 to 37 s each on one H100.", "RPBE stresses of the perfect crystal, for its lattice, in the DFT code (1 atoms): 5 s on 16 vCPUs (AMD EPYC).", "RPBE single point, with a search for lower electronic states, in the DFT code, 7 runs (152 to 153 atoms): 26 to 49 s each on one H100.", "r²SCAN single point, with a search for lower electronic states, in the DFT code, 2 runs (108 to 152 atoms): 39 to 40 s each on one H200.", "PBEsol single point, with a search for lower electronic states, in the DFT code (152 atoms): 24 s on one H200.", "RPBE single point, with a search for lower electronic states, in the DFT code (152 atoms): 23 s on one H200.", "r²SCAN relaxations of forms, paths and saddles in the DFT code, 6 runs (107 to 108 atoms): 192 to 526 s each on 8 vCPUs (AMD EPYC, AMD EPYC 9755).", "PBEsol single point, with a search for lower electronic states, in the DFT code, 5 runs (107 to 108 atoms): 139 to 421 s each on 8 vCPUs (AMD EPYC, AMD EPYC 9755).", "RPBE single point, with a search for lower electronic states, in the DFT code, 5 runs (107 to 108 atoms): 259 to 477 s each on 8 vCPUs (AMD EPYC, AMD EPYC 9755, Intel Xeon 6975P-C)."]}